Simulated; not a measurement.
{"series": "Adsorption of the hydrides of Si, P, S and Cl on Si₀.₅Ge₀.₅(100)-(2×1), with one H on each dimer atom", "what_changes": "the element", "about": "These values are gathered from the members' own records, and the series may have further members that aren't given here. A pair of members is compared in the methods that have both. The methods disagree on it if two put it in opposite orders, each by more than any stated margin, and it's otherwise too close to tell if one is within that margin. Signs are counted likewise. A percentage is null where the mean size is within the margin. Agreement between methods doesn't show that they're right.", "quantities": [{"quantity": "adsorption energy, in eV", "methods_and_checks": ["Plane-wave PAW DFT, with one adsorbate in a periodic slab's cell. A learned potential proposed the poses, r²SCAN+rVV10 relaxed the best, and the other functionals took its lowest structure, which they relaxed again on metals and left as it was elsewhere, so another form may be lower in them. Each value is for the lowest structure found in which the adsorbate stays whole, counted from the clean slab and the free adsorbate, and is negative for binding. A member that reacted in every start, or in effect in its lowest structure, is missing. Reactions weren't searched for and no barrier was calculated, so a member with no remark on a lower product may be only metastable too. Members can also differ in their cell, as each one's coverage shows, and unlike surfaces in their slab's thickness and in how fully they're ended."], "members": [{"member": "SiH4", "note": "0.8 per nm²; no bond to the surface; its class is unchecked against measurements", "r²SCAN+rVV10": -0.2, "rev-vdW-DF2": -0.2, "RPBE-D3": -0.2, "HSE06-D3": -0.31, "ωB97M-V": -0.28}, {"member": "PH3", "note": "0.8 per nm²; no bond to the surface; its class is unchecked against measurements", "r²SCAN+rVV10": -0.23, "rev-vdW-DF2": -0.22, "RPBE-D3": -0.2, "HSE06-D3": -0.34, "ωB97M-V": -0.31}, {"member": "H2S", "note": "0.8 per nm²; no bond to the surface; its class is unchecked against measurements", "r²SCAN+rVV10": -0.22, "rev-vdW-DF2": -0.21, "RPBE-D3": -0.22, "HSE06-D3": -0.3, "ωB97M-V": -0.27}, {"member": "HCl", "note": "0.8 per nm²; no bond to the surface; its class is unchecked against measurements", "r²SCAN+rVV10": -0.2, "rev-vdW-DF2": -0.19, "RPBE-D3": -0.19, "HSE06-D3": -0.25, "ωB97M-V": -0.22}], "agreement": {"margin": 0.05, "all methods": {"on_each_member's_sign": {"agree": 4, "disagree": 0}, "on_each_pair's_order": {"agree": 0, "disagree": 0, "too_close_to_tell": 6}}, "rev-vdW-DF2 against r²SCAN+rVV10": {"on_each_member's_sign": {"agree": 4, "disagree": 0}, "on_each_pair's_order": {"agree": 0, "disagree": 0, "too_close_to_tell": 6}, "mean_difference": 0.0075, "mean_absolute_difference_as_percent_of_the_mean_size": 3.5, "mean_absolute_difference_in_changes_between_members_as_percent_of_their_mean_size": null}, "RPBE-D3 against r²SCAN+rVV10": {"on_each_member's_sign": {"agree": 4, "disagree": 0}, "on_each_pair's_order": {"agree": 0, "disagree": 0, "too_close_to_tell": 6}, "mean_difference": 0.01, "mean_absolute_difference_as_percent_of_the_mean_size": 4.7, "mean_absolute_difference_in_changes_between_members_as_percent_of_their_mean_size": null}, "HSE06-D3 against r²SCAN+rVV10": {"on_each_member's_sign": {"agree": 4, "disagree": 0}, "on_each_pair's_order": {"agree": 0, "disagree": 0, "too_close_to_tell": 6}, "mean_difference": -0.0875, "mean_absolute_difference_as_percent_of_the_mean_size": 41.2, "mean_absolute_difference_in_changes_between_members_as_percent_of_their_mean_size": null}, "ωB97M-V against r²SCAN+rVV10": {"on_each_member's_sign": {"agree": 4, "disagree": 0}, "on_each_pair's_order": {"agree": 0, "disagree": 0, "too_close_to_tell": 6}, "mean_difference": -0.0575, "mean_absolute_difference_as_percent_of_the_mean_size": 27.1, "mean_absolute_difference_in_changes_between_members_as_percent_of_their_mean_size": null}}}]}